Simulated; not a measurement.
{"material": "amorphous Al₅₈Si₄₂ oxynitride with 27% N", "family": "silicate, aluminate and oxynitride glasses", "design": {"Al": 58, "Mg": 0, "Sr": 0, "La": 0, "Y": 0, "Sc": 0, "Ta": 0, "Ti": 0, "nitrogen": 27}, "nominal_atomic_percent": {"Al": 23.14, "Si": 16.76, "O": 43.88, "N": 16.23}, "method": "One small cell of this glass, which a learned potential quenched from the melt. r²SCAN in the DFT code relaxed the atoms without spin, in a cell whose volume the potential had set, and HSE06 was run on the result. A gap lies between a cell's highest filled and lowest empty levels at Γ, so tail and defect states count. The formation energy is from the elements' crystals and O₂ and N₂ molecules, with no correction. The quench is many orders of magnitude faster than any real melt's, and the glass has no hydrogen or pores, so a deposited film may be denser or lighter. This composition may crystallise, unmix or lose nitrogen when it is really melted.", "check_against_measurements": "None of these values has been checked against measurements.", "atoms_in_the_cell": {"Al": 19, "N": 13, "O": 35, "Si": 13}, "shows_crystalline_order": false, "formation_energy_ev_per_atom": -2.45, "r2scan_gap_ev": 3.513, "hse06_gap_ev": 4.461, "relaxation": {"converged": true, "steps": 11, "energy_change_ev": -0.149, "largest_force_left_ev_per_angstrom": 0.029}, "structure_from_the_learned_potential": {"cubic_cell_side_angstrom": 9.843, "positions_angstrom": {"Al": [[7.584, 9.295, 9.166], [0.435, 8.244, 0.024], [3.087, 2.563, 9.267], [5.82, 4.112, 8.587], [4.542, 3.25, 6.265], [7.157, 2.406, 4.219], [0.879, 6.384, 2.403], [8.125, 7.355, 2.512], [5.69, 1.215, 9.422], [6.522, 0.163, 2.397], [4.111, 1.844, 2.239], [3.261, 7.289, 1.837], [7.06, 4.972, 5.58], [1.893, 8.132, 4.86], [4.749, 4.619, 3.754], [6.826, 3.127, 1.544], [2.031, 5.268, 9.374], [5.152, 0.807, 4.85], [6.263, 8.722, 7.039]], "N": [[7.701, 5.241, 9.05], [4.924, 0.469, 3.121], [5.135, 3.541, 2.163], [8.377, 4.103, 1.631], [8.977, 6.139, 3.595], [2.062, 9.753, 5.745], [0.974, 4.477, 3.106], [8.308, 5.985, 6.393], [5.189, 5.454, 9.735], [3.289, 4.314, 5.12], [3.998, 1.204, 0.394], [6.953, 7.61, 8.499], [2.962, 4.018, 0.44]], "O": [[8.198, 3.781, 4.444], [6.682, 0.098, 0.669], [6.046, 4.222, 6.826], [2.947, 7.051, 5.719], [4.029, 5.782, 2.393], [6.866, 7.067, 1.379], [7.326, 1.779, 2.597], [2.069, 7.594, 3.146], [0.913, 5.396, 5.673], [1.931, 6.577, 0.809], [0.401, 4.802, 9.446], [6.034, 5.573, 4.364], [5.536, 2.864, 4.73], [3.588, 9.443, 8.191], [6.446, 0.346, 8.059], [9.485, 0.496, 4.598], [9.654, 7.31, 8.509], [1.163, 2.554, 5.177], [9.271, 0.005, 9.304], [4.154, 8.343, 0.803], [1.796, 9.248, 0.29], [1.596, 1.811, 8.799], [7.007, 0.892, 5.089], [4.078, 1.488, 6.154], [4.863, 9.105, 5.989], [2.782, 2.427, 3.163], [2.6, 5.354, 7.712], [9.713, 1.193, 7.019], [9.565, 7.617, 1.519], [6.416, 2.789, 9.686], [8.92, 2.619, 9.172], [4.367, 3.02, 8.084], [7.658, 8.895, 3.334], [7.668, 8.587, 6.047], [0.188, 7.878, 5.171]], "Si": [[9.116, 4.456, 3.138], [0.056, 1.449, 8.609], [3.34, 9.491, 0.0], [9.504, 6.372, 5.275], [0.773, 1.057, 5.658], [8.336, 6.514, 7.986], [8.132, 9.504, 4.838], [4.302, 4.675, 1.136], [6.562, 6.416, 9.794], [3.485, 0.011, 6.631], [2.485, 5.575, 6.126], [8.869, 4.154, 9.812], [1.988, 3.471, 4.085]]}}, "structure_relaxed_by_dft": {"cubic_cell_side_angstrom": 9.843, "positions_angstrom": {"Al": [[7.605, 9.282, 9.225], [0.517, 8.13, 0.019], [3.08, 2.554, 9.283], [5.78, 4.087, 8.581], [4.545, 3.226, 6.247], [7.283, 2.301, 4.301], [0.867, 6.343, 2.374], [8.113, 7.311, 2.484], [5.707, 1.201, 9.499], [6.558, 0.164, 2.481], [4.107, 1.82, 2.289], [3.212, 7.347, 1.78], [7.036, 4.966, 5.571], [1.823, 8.177, 4.816], [4.698, 4.771, 3.712], [6.794, 3.174, 1.616], [2.036, 5.256, 9.331], [5.212, 0.83, 4.879], [6.275, 8.742, 7.071]], "N": [[7.736, 5.242, 9.043], [4.925, 0.435, 3.155], [5.091, 3.577, 2.225], [8.364, 4.128, 1.632], [8.976, 6.12, 3.577], [2.012, 9.754, 5.745], [0.983, 4.455, 3.096], [8.303, 5.978, 6.376], [5.2, 5.432, 9.731], [3.297, 4.355, 5.071], [3.997, 1.208, 0.412], [6.986, 7.605, 8.519], [2.952, 4.016, 0.439]], "O": [[8.217, 3.765, 4.439], [6.712, 0.089, 0.733], [6.004, 4.275, 6.832], [2.948, 7.136, 5.667], [3.988, 5.84, 2.342], [6.838, 7.036, 1.384], [7.331, 1.807, 2.622], [2.013, 7.583, 3.115], [0.935, 5.611, 5.613], [1.898, 6.613, 0.735], [0.417, 4.762, 9.437], [6.025, 5.607, 4.367], [5.657, 2.736, 4.85], [3.522, 9.461, 8.179], [6.456, 0.345, 8.125], [9.483, 0.606, 4.584], [9.709, 7.277, 8.455], [1.181, 2.61, 5.226], [9.291, 9.812, 9.277], [4.153, 8.335, 0.725], [1.792, 9.245, 0.348], [1.599, 1.797, 8.794], [7.07, 0.738, 5.043], [4.011, 1.483, 6.115], [4.873, 9.117, 6.031], [2.75, 2.352, 3.194], [2.608, 5.385, 7.663], [9.704, 1.222, 7.022], [9.541, 7.531, 1.475], [6.375, 2.807, 9.748], [8.916, 2.591, 9.2], [4.351, 3.0, 8.067], [7.725, 8.839, 3.342], [7.7, 8.557, 6.124], [0.008, 8.019, 5.039]], "Si": [[9.119, 4.436, 3.138], [0.055, 1.429, 8.625], [3.32, 9.515, 9.832], [9.444, 6.433, 5.229], [0.772, 1.108, 5.668], [8.364, 6.505, 7.98], [8.29, 9.355, 4.869], [4.291, 4.683, 1.125], [6.573, 6.386, 9.786], [3.459, 0.006, 6.612], [2.502, 5.646, 6.081], [8.88, 4.136, 9.817], [2.0, 3.454, 4.07]]}}, "run_times": ["a learned potential's quench at 7 K/ps in LAMMPS, 4 melts to a run, 4 runs (401 atoms): 4,614 to 4,671 s each on 4 vCPUs (AMD EPYC).", "a learned potential's quench of 6 small cells in LAMMPS (80 atoms): 242 s on 4 vCPUs (AMD EPYC).", "r²SCAN relaxation, 6 runs (78 to 83 atoms): 25 to 58 s each on 16 vCPUs (AMD EPYC, Intel Xeon).", "r²SCAN single point, 6 runs (78 to 83 atoms): 6 to 16 s each on 16 vCPUs (AMD EPYC, Intel Xeon).", "HSE06 single point, 6 runs (78 to 83 atoms): 23 to 99 s each on 16 vCPUs (AMD EPYC, Intel Xeon)."]}